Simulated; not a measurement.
{"formula": "Zr3MnIr2", "space_group": "P4/mmm", "property": "plasma frequency and Fermi velocity", "method": {"name": "r²SCAN", "program": "The DFT code and BoltzTraP2 26.3.1", "known_error": "In our tests on 28 metals, its plasma frequencies missed the measured ones by 13% in the median and were mostly too high, most of all in the magnets Fe and FeSn, at 1.7 and 2.6 times the measured."}, "notes": ["BoltzTraP2 interpolated the bands from 120 irreducible k-points. The sums over the Fermi surface are at 300 K, without spin–orbit coupling. The plasma frequency is Drude's, unscreened. All electrons are taken to have one mean free path λ, which isn't calculated. Correlations that make electrons heavier are left out.", "These are the figures of the magnetic order that is given, and can change much with that order.", "The remaining notes are on the crystal's structure and ground state.", "r²SCAN can give a metal moments that are too large, or that the real one lacks, and can choose the wrong order."], "structure": {"cell": {"a": 3.291, "c": 10.049}, "sites": [["Zr", "1a", 0, 0, 0], ["Zr", "2g", 0, 0, 0.326], ["Mn", "1d", 0.5, 0.5, 0.5], ["Ir", "2h", 0.5, 0.5, 0.1588]], "relaxed_in": "r²SCAN", "starting_structure": "a guess, made by putting other elements into a known structure and scaling its cell"}, "values": {"plasma_frequency_eV": 4.13, "rms_fermi_velocity_1e5_m_per_s": 4.5, "resistivity_times_mean_free_path_1e-16_ohm_m2": 13.9, "lowest_plasma_frequency_eV": 1.37, "highest_plasma_frequency_eV": 4.97, "resistivity_times_mean_free_path_along_best_axis_1e-16_ohm_m2": 9.78, "resistivity_times_mean_free_path_along_worst_axis_1e-16_ohm_m2": 92.9}, "ground_state": {"method": "r²SCAN", "program": "dft", "energy_above_hull_meV_per_atom": 119, "magnetic_order": "antiferromagnetic"}, "notes_on_the_results": {"notes": ["The plasma frequency is 4.97 eV in the ab plane and 1.37 along c, with a root mean square of 4.13. On their own k-mesh, these sums have 0.59 states per eV and atom at the Fermi level.", "The resistivity times λ is 9.78 × 10⁻¹⁶ Ω m² in the ab plane and 92.9 along c, with a harmonic mean of 13.9."]}, "run_times": {"this_property": ["r²SCAN single point with band energies, 3 runs (12 atoms, 484 k-points, spin-polarised): from 20 s (bands at 56 k-points) to 46 s (bands at 320 k-points) on 16 vCPUs (AMD EPYC), summing to 91 s.", "BoltzTraP2, band interpolation and Boltzmann transport, 2 runs (12 atoms, 22 bands): 9 s (56 irreducible k-points) and 11 s (120 irreducible k-points) on 4 vCPUs (AMD EPYC).", "Together these used 26 vCPU-minutes."]}}